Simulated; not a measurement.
{"material": "Pnnm InS(100) on C2/m Zn₂V₂O₇(021)", "family": "junctions of semiconductors and insulators", "design": {"substrate": "Zn2V2O7", "film": "InS", "fit": 1}, "method": "One abrupt interface between two stoichiometric slabs in vacuum, at 0 K, with the film strained to the substrate. Indices are on the axes of each space group's standard setting. Each crystal was relaxed beforehand in r²SCAN+rVV10 in VASP. The learned potential PET-MAD ranked its faces and endings, and with D3 chose the arrangement, and but for magnetic metals and some other magnets set the film's thinning and inner displacements and each slab's far face, which DFT holds as they are. r²SCAN+rVV10 in our DFT code (PAW, 480 eV, dipole correction) relaxed up to 6 Å on each side of the interface, and the same atoms of each slab alone, for up to three pairs of endings. The values are those of the pair with the highest work of separation less the cost of its two cuts, which is the potential's less what the bare slabs gain in DFT. Band edges are those of the unstrained bulk crystals in HSE06, plus any spin–orbit shift from r²SCAN in VASP, lined up by the atoms' potentials in each slab's middle, and followed to the interface along any field there.", "check_against_measurements": {"summary": "The valence offsets were compared with published measurements on 103 pairs, whatever face was measured, and the conduction offsets on 40, many of them derived from measured gaps. They were 0.91 and 0.93 eV off (root mean square). Half of the valence offsets were within 0.38 eV, but 19 missed by over 1 eV, and the worst by 3.9 eV. Sorted afterwards, those with a face that is said to be made neutral by a partly filled plane, or with a warning of a field, did no better than predicting no change, and those with a gap of over 6 eV were about 1.2 eV off. The work and the dipole are unchecked. About a fifth of the library was added after this comparison: most of its magnets, ordered alloys and semimetals, every crystal of over 24 atoms, and those with Pr, Nd or a noble gas.", "properties": {"valence offset": {"bar": "missed, with a mean error in a change of 0.92 eV, against a bar of 0.35 and 1.76 for predicting no change", "least_change_taken_as_resolved": "0.95 eV"}, "conduction offset": {"bar": "missed, with a mean error in a change of 0.70 eV, against a bar of 0.35 and 1.42 for predicting no change", "least_change_taken_as_resolved": "0.95 eV"}}}, "warnings": ["Nothing tests how far the two crystals would react in time, or whether this interface could be grown. Other faces, endings or oxygen contents can give very different values."], "caution": "Some of these results are doubtful; see the notes after them.", "substrate": {"formula": "Zn2V2O7", "space_group": "C2/m", "lattice_lengths_A": [6.448, 8.465, 4.968], "face": "(021)", "cells_in_the_ending": 1, "outer_planes_before_relaxing": "O, O at 1.3 Å, ZnVO at 1.7 Å, O₂ at 2.1 Å", "on_the_relaxed_bare_face": "each element's outermost atom lies at a depth of 0.0 Å for O, 1.5 Å for V and 1.8 Å for Zn", "hse06_gap_eV": 3.45, "r2scan_rvv10_gap_without_spin_orbit_coupling_eV": 2.27, "spin_orbit_coupling_included": true, "bare_ionisation_energy_eV": 8.82, "bare_electron_affinity_eV": 5.37}, "film": {"formula": "InS", "space_group": "Pnnm", "lattice_lengths_A": [4.488, 10.7, 3.954], "face": "(100)", "cells_in_the_ending": 1, "outer_planes_before_relaxing": "S, In at 1.6 Å, S at 2.2 Å, In at 2.7 Å (the cut goes through a plane of S₂, and leaves it partly filled, with S)", "on_the_relaxed_bare_face": "each element's outermost atom lies at a depth of 0.0 Å for S and 1.4 Å for In", "note": "The lattice lengths are the unstrained crystal's, and the bare levels the strained film's.", "hse06_gap_eV": 1.89, "r2scan_rvv10_gap_without_spin_orbit_coupling_eV": 1.48, "spin_orbit_coupling_included": true, "bare_ionisation_energy_eV": 7.41, "bare_electron_affinity_eV": 5.53}, "fit": "2 cells of InS(100) on 2 of Zn₂V₂O₇(021), with [001] along [11-2], in 82.7 Å² and 212 atoms; the film is strained by +1.1% and −3.3% in the plane and +2.0% along its normal", "values": {"valence_offset_eV": 1.65, "conduction_offset_eV": 0.09, "work_of_separation_J_per_m2": 0.51, "shortest_distance_across_A": 2.12, "interface_dipole_eV": 0.25, "alignment": "between types I and II, as the two conduction edges are nearly level"}, "standard_errors": {}, "definitions": {"valence_offset_eV": "The film's valence edge less the substrate's.", "conduction_offset_eV": "The film's conduction edge less the substrate's.", "work_of_separation_J_per_m2": "The energy to part the interface into two relaxed slabs, with the film still strained.", "shortest_distance_across_A": "The shortest distance between an atom of the substrate and one of the film.", "interface_dipole_eV": "How far joining raises the film's levels against the substrate's, from where a common vacuum level puts them."}, "search": ["the learned potential PET-MAD, with D3's dispersion, relaxed 32 placings, and has a work of separation of 0.59 J/m² for this one", "Zn₂V₂O₇ ends, before relaxing and in one cell of its face, in O, O at 1.3 Å, ZnVO at 1.7 Å, O₂ at 2.1 Å", "InS ends, before relaxing and in one cell of its face, in S, In at 1.6 Å, S at 2.2 Å, In at 2.7 Å (the cut goes through a plane of S₂, and leaves it partly filled, with S)"], "other_endings": [], "bonding": "shortest distance across 2.12 Å (In–O, the film's atom first); contacts within 1.17 times their covalent radii and 0.7 Å of both atoms' shortest: In–O 2.4 per nm² at 2.12–2.17 Å, S–Zn 2.4 per nm² at 2.32–2.51 Å", "structure": {"cell_A": [[4.427, 6.414, 0.0], [-8.47, 6.414, 0.0], [0.0, 0.0, 60.48]], "symbols": "O O Zn V O O O V Zn O O O O Zn V O O O V Zn O O O O Zn V O O O V Zn O O O O Zn V O O O V Zn O O O O Zn V O O O V Zn O O O O Zn V O O O V Zn O O O O Zn V O O O V Zn O O O O Zn V O O O V Zn O O O O Zn V O O O V Zn O O O O Zn V O O O V Zn O O O O Zn V O O O V Zn O O O O Zn V O O O V Zn O O S In S In In S S In In S S In In S S In In S S In In S S In In S S In In S S In In S S In In S In S S In S In In S S In In S S In In S S In In S S In In S S In In S S In In S S In In S S In In S In S", "substrate_atoms": 132, "positions_from_the_learned_potential_A": [[3.03, 5.71, 7.64], [0.9, 4.73, 9.03], [1.15, 2.75, 9.45], [2.86, 5.23, 9.12], [-6.79, 7.35, 9.08], [-1.8, 5.16, 9.68], [-5.51, 9.8, 9.4], [-0.27, 5.83, 9.79], [-4.27, 8.54, 10.0], [-4.04, 6.63, 10.15], [-0.4, 2.64, 10.6], [0.05, 5.94, 11.49], [-4.5, 8.53, 12.06], [-4.51, 6.42, 12.17], [-0.27, 2.53, 12.35], [3.25, 4.93, 12.54], [1.44, 2.94, 12.53], [-2.33, 7.39, 12.92], [-5.39, 9.72, 13.0], [-1.15, 5.78, 13.06], [-0.96, 3.75, 13.39], [-5.63, 6.46, 13.85], [-5.25, 9.47, 14.67], [-1.35, 5.76, 15.14], [-3.22, 10.13, 15.45], [0.94, 6.2, 15.53], [-0.0, 2.15, 15.7], [-3.83, 6.57, 15.85], [0.82, 4.57, 16.0], [-0.13, 0.52, 16.17], [2.02, 3.01, 16.25], [-6.3, 7.38, 16.56], [-4.43, 10.08, 17.03], [-0.0, 0.26, 17.85], [1.87, 2.96, 18.32], [-6.45, 7.33, 18.63], [-4.3, 9.82, 18.71], [1.2, 5.77, 18.88], [-0.6, 3.77, 19.03], [-4.43, 8.19, 19.18], [1.08, 4.14, 19.35], [-3.22, 6.63, 19.43], [-5.09, 11.0, 19.74], [-7.65, 7.28, 20.21], [1.2, 3.89, 21.03], [-3.62, 6.64, 21.49], [3.05, 4.49, 21.78], [-7.65, 7.1, 21.87], [-3.99, 9.49, 22.01], [-6.04, 7.81, 22.29], [-1.32, 5.28, 22.29], [-4.34, 7.87, 22.45], [0.09, 3.94, 22.73], [-0.1, 1.93, 22.86], [1.9, 4.45, 23.46], [-4.03, 7.62, 24.14], [-0.31, 3.52, 25.06], [-0.2, 1.54, 24.84], [2.43, 4.7, 25.09], [-7.04, 7.04, 25.32], [3.89, 5.65, 24.95], [-5.71, 9.68, 25.88], [-1.03, 4.75, 25.99], [-5.32, 7.8, 25.63], [1.29, 5.6, 26.0], [-0.76, 4.68, 27.67], [-3.42, 5.71, 7.64], [-5.55, 4.73, 9.03], [-0.87, 9.17, 9.45], [-3.59, 5.23, 9.12], [-0.34, 7.35, 9.08], [-3.82, 11.57, 9.68], [-3.49, 3.38, 9.4], [-6.72, 5.83, 9.79], [-2.25, 2.13, 10.0], [2.41, 6.63, 10.15], [-2.42, 9.06, 10.6], [-6.4, 5.94, 11.49], [-2.48, 2.12, 12.06], [1.94, 6.42, 12.17], [-2.29, 8.94, 12.35], [-3.2, 4.93, 12.54], [-0.58, 9.36, 12.53], [-0.31, 0.97, 12.92], [-3.37, 3.3, 13.0], [-7.6, 5.78, 13.06], [-2.98, 10.16, 13.39], [0.82, 6.46, 13.85], [-3.22, 3.06, 14.67], [-3.38, 12.17, 15.14], [-1.2, 3.71, 15.45], [-5.5, 6.2, 15.53], [-2.02, 8.56, 15.7], [2.62, 6.57, 15.85], [-5.63, 4.57, 16.0], [-2.15, 6.93, 16.17], [-0.0, 9.42, 16.25], [0.15, 7.38, 16.56], [-2.4, 3.66, 17.03], [-2.02, 6.68, 17.85], [-0.15, 9.38, 18.32], [-0.0, 7.33, 18.63], [-2.28, 3.41, 18.71], [-5.25, 5.77, 18.88], [-2.62, 10.19, 19.03], [2.02, 8.19, 19.18], [-5.37, 4.14, 19.35], [3.22, 6.63, 19.43], [-3.07, 4.58, 19.74], [-1.2, 7.28, 20.21], [-0.82, 10.3, 21.03], [3.19, 6.54, 21.57], [-3.31, 4.6, 21.78], [-0.99, 6.93, 21.86], [-2.35, 2.83, 21.87], [0.69, 7.01, 22.27], [-2.96, 11.97, 22.38], [2.29, 7.78, 22.54], [-2.11, 10.16, 22.51], [-1.7, 8.14, 22.86], [-4.25, 4.4, 23.54], [2.25, 7.83, 24.3], [-2.58, 10.26, 24.54], [-2.18, 8.01, 24.85], [-4.31, 4.09, 25.17], [-1.11, 6.29, 25.21], [-2.76, 4.26, 25.93], [-0.42, 8.86, 25.46], [-2.83, 11.64, 25.51], [0.67, 7.27, 25.28], [-5.31, 5.26, 25.94], [-3.21, 11.19, 27.07], [-0.02, 2.56, 52.84], [-1.36, 1.12, 51.47], [-3.2, 2.47, 50.32], [-3.76, 12.59, 49.54], [-2.24, 4.18, 48.75], [-6.0, 7.05, 48.49], [-0.27, 2.78, 47.88], [-4.16, 5.71, 47.39], [-1.15, 1.01, 46.25], [-5.66, 4.39, 45.8], [-3.11, 2.43, 45.63], [-7.63, 5.83, 45.14], [-2.29, 4.23, 44.01], [-6.24, 7.24, 43.52], [-0.32, 2.79, 43.34], [-4.27, 5.8, 42.85], [-1.14, 0.99, 41.72], [-5.66, 4.39, 41.23], [-3.11, 2.43, 41.06], [-7.63, 5.83, 40.56], [-2.29, 4.23, 39.43], [-6.24, 7.24, 38.94], [-0.32, 2.79, 38.77], [-4.27, 5.8, 38.27], [-1.14, 0.99, 37.14], [-5.66, 4.39, 36.65], [-3.11, 2.43, 36.48], [-7.63, 5.83, 35.99], [-2.29, 4.23, 34.86], [-6.23, 7.2, 34.32], [-0.28, 2.98, 34.07], [-4.25, 5.78, 33.66], [-0.85, 1.09, 32.51], [-1.13, 10.54, 32.08], [-1.91, 2.54, 30.65], [-3.17, 12.07, 31.3], [-1.74, 4.92, 29.51], [-6.31, 7.06, 29.63], [-4.32, 5.7, 28.86], [-0.68, 9.61, 28.56], [2.19, 5.77, 52.84], [0.86, 4.33, 51.47], [-0.99, 5.68, 50.32], [-5.97, 9.39, 49.54], [-0.03, 7.39, 48.75], [-3.79, 10.26, 48.49], [1.94, 5.98, 47.88], [-1.94, 8.92, 47.39], [1.07, 4.22, 46.25], [-3.44, 7.6, 45.8], [-0.89, 5.63, 45.63], [-5.41, 9.04, 45.14], [-0.07, 7.44, 44.01], [-4.02, 10.44, 43.52], [1.89, 6.0, 43.34], [-2.06, 9.01, 42.85], [1.07, 4.2, 41.72], [-3.44, 7.6, 41.23], [-0.89, 5.63, 41.06], [-5.41, 9.04, 40.56], [-0.07, 7.44, 39.43], [-4.02, 10.44, 38.94], [1.89, 6.0, 38.77], [-2.06, 9.01, 38.27], [1.07, 4.2, 37.14], [-3.44, 7.6, 36.65], [-0.89, 5.63, 36.48], [-5.41, 9.04, 35.99], [-0.07, 7.44, 34.86], [-4.06, 10.46, 34.32], [1.94, 6.2, 33.99], [-2.19, 8.9, 33.79], [1.14, 4.35, 32.44], [-3.45, 7.56, 32.0], [-0.3, 6.14, 31.18], [-5.56, 8.8, 31.38], [0.09, 8.6, 30.67], [-4.6, 10.59, 29.86], [-3.12, 9.51, 28.28], [-3.54, 7.47, 27.11]], "relaxed_positions_A": [[3.03, 5.71, 7.64], [0.9, 4.73, 9.03], [1.15, 2.75, 9.45], [2.86, 5.23, 9.12], [-6.79, 7.35, 9.08], [-1.8, 5.16, 9.68], [-5.51, 9.8, 9.4], [-0.27, 5.83, 9.79], [-4.27, 8.54, 10.0], [-4.04, 6.63, 10.15], [-0.4, 2.64, 10.6], [0.05, 5.94, 11.49], [-4.5, 8.53, 12.06], [-4.51, 6.42, 12.17], [-0.27, 2.53, 12.35], [3.25, 4.93, 12.54], [1.44, 2.94, 12.53], [-2.33, 7.39, 12.92], [-5.39, 9.72, 13.0], [-1.15, 5.78, 13.06], [-0.96, 3.75, 13.39], [-5.63, 6.46, 13.85], [-5.25, 9.47, 14.67], [-1.35, 5.76, 15.14], [-3.22, 10.13, 15.45], [0.94, 6.2, 15.53], [-0.0, 2.15, 15.7], [-3.83, 6.57, 15.85], [0.82, 4.57, 16.0], [-0.13, 0.52, 16.17], [2.02, 3.01, 16.25], [-6.3, 7.38, 16.56], [-4.43, 10.08, 17.03], [-0.0, 0.26, 17.85], [1.87, 2.96, 18.32], [-6.45, 7.33, 18.63], [-4.3, 9.82, 18.71], [1.2, 5.77, 18.88], [-0.6, 3.77, 19.03], [-4.43, 8.19, 19.18], [1.08, 4.14, 19.35], [-3.22, 6.63, 19.43], [-5.09, 11.0, 19.74], [-7.65, 7.28, 20.21], [1.2, 3.89, 21.03], [-3.58, 6.63, 21.48], [3.11, 4.51, 21.79], [-7.58, 7.13, 21.88], [-3.96, 9.5, 22.02], [-5.97, 7.78, 22.26], [-1.33, 5.27, 22.29], [-4.26, 7.87, 22.48], [0.1, 3.94, 22.77], [-0.08, 1.89, 22.83], [1.95, 4.47, 23.43], [-4.06, 7.61, 24.15], [-0.29, 3.55, 24.88], [-0.19, 1.56, 24.84], [2.4, 4.69, 25.1], [-7.06, 7.06, 25.34], [3.87, 5.63, 25.02], [-5.76, 9.65, 25.82], [-1.01, 4.78, 25.85], [-5.31, 7.74, 25.76], [1.19, 5.57, 25.95], [-0.91, 4.58, 27.49], [-3.42, 5.71, 7.64], [-5.55, 4.73, 9.03], [-0.87, 9.17, 9.45], [-3.59, 5.23, 9.12], [-0.34, 7.35, 9.08], [-3.82, 11.57, 9.68], [-3.49, 3.38, 9.4], [-6.72, 5.83, 9.79], [-2.25, 2.13, 10.0], [2.41, 6.63, 10.15], [-2.42, 9.06, 10.6], [-6.4, 5.94, 11.49], [-2.48, 2.12, 12.06], [1.94, 6.42, 12.17], [-2.29, 8.94, 12.35], [-3.2, 4.93, 12.54], [-0.58, 9.36, 12.53], [-0.31, 0.97, 12.92], [-3.37, 3.3, 13.0], [-7.6, 5.78, 13.06], [-2.98, 10.16, 13.39], [0.82, 6.46, 13.85], [-3.22, 3.06, 14.67], [-3.38, 12.17, 15.14], [-1.2, 3.71, 15.45], [-5.5, 6.2, 15.53], [-2.02, 8.56, 15.7], [2.62, 6.57, 15.85], [-5.63, 4.57, 16.0], [-2.15, 6.93, 16.17], [0.0, 9.42, 16.25], [0.15, 7.38, 16.56], [-2.4, 3.66, 17.03], [-2.02, 6.68, 17.85], [-0.15, 9.38, 18.32], [0.0, 7.33, 18.63], [-2.28, 3.41, 18.71], [-5.25, 5.77, 18.88], [-2.62, 10.19, 19.03], [2.02, 8.19, 19.18], [-5.37, 4.14, 19.35], [3.22, 6.63, 19.43], [-3.07, 4.58, 19.74], [-1.2, 7.28, 20.21], [-0.82, 10.3, 21.03], [3.12, 6.54, 21.53], [-3.29, 4.59, 21.81], [-1.03, 6.94, 21.88], [-2.34, 2.83, 21.86], [0.64, 7.06, 22.3], [-3.02, 11.98, 22.41], [2.29, 7.76, 22.53], [-2.04, 10.2, 22.59], [-1.8, 8.13, 22.87], [-4.44, 4.39, 23.43], [2.28, 7.79, 24.29], [-2.58, 10.24, 24.59], [-2.23, 8.07, 25.0], [-4.37, 4.13, 25.09], [-1.11, 6.36, 25.15], [-2.76, 4.34, 25.62], [-0.39, 8.9, 25.45], [-2.84, 11.65, 25.55], [0.68, 7.31, 25.27], [-5.32, 5.35, 25.86], [-3.16, 11.21, 27.09], [-0.0, 2.76, 52.8], [-1.34, 1.32, 51.43], [-3.19, 2.67, 50.28], [-3.74, 12.79, 49.49], [-2.23, 4.38, 48.71], [-5.99, 7.25, 48.45], [-0.25, 2.97, 47.84], [-4.14, 5.91, 47.34], [-1.13, 1.21, 46.2], [-5.64, 4.59, 45.76], [-3.09, 2.62, 45.59], [-7.61, 6.03, 45.1], [-2.27, 4.42, 43.97], [-6.22, 7.43, 43.47], [-0.3, 2.99, 43.3], [-4.26, 6.0, 42.8], [-1.13, 1.19, 41.68], [-5.64, 4.59, 41.18], [-3.09, 2.62, 41.01], [-7.61, 6.03, 40.52], [-2.27, 4.42, 39.39], [-6.22, 7.43, 38.9], [-0.3, 2.99, 38.72], [-4.26, 6.0, 38.23], [-1.13, 1.19, 37.1], [-5.64, 4.59, 36.6], [-3.09, 2.62, 36.44], [-7.61, 6.03, 35.94], [-2.27, 4.42, 34.81], [-6.21, 7.42, 34.36], [-0.36, 3.12, 33.92], [-4.25, 6.0, 33.67], [-0.92, 1.23, 32.33], [-1.16, 10.99, 32.09], [-1.8, 2.26, 30.22], [-3.13, 12.31, 31.25], [-1.59, 4.67, 29.56], [-6.13, 7.16, 29.55], [-4.16, 5.64, 29.15], [-0.49, 9.64, 28.67], [2.21, 5.96, 52.8], [0.87, 4.53, 51.43], [-0.97, 5.88, 50.28], [-5.95, 9.58, 49.49], [-0.01, 7.58, 48.71], [-3.77, 10.45, 48.45], [1.96, 6.18, 47.84], [-1.93, 9.12, 47.34], [1.08, 4.41, 46.2], [-3.43, 7.79, 45.76], [-0.88, 5.83, 45.59], [-5.4, 9.23, 45.1], [-0.06, 7.63, 43.97], [-4.01, 10.64, 43.47], [1.91, 6.19, 43.3], [-2.04, 9.2, 42.8], [1.09, 4.39, 41.68], [-3.43, 7.79, 41.18], [-0.88, 5.83, 41.01], [-5.4, 9.23, 40.52], [-0.06, 7.63, 39.39], [-4.01, 10.64, 38.9], [1.91, 6.19, 38.72], [-2.04, 9.2, 38.23], [1.09, 4.39, 37.1], [-3.43, 7.79, 36.6], [-0.88, 5.83, 36.44], [-5.4, 9.23, 35.94], [-0.06, 7.63, 34.81], [-4.01, 10.62, 34.33], [1.89, 6.33, 33.85], [-2.04, 9.16, 33.63], [1.21, 4.36, 32.35], [-3.34, 7.69, 32.0], [0.48, 5.65, 30.36], [-5.46, 8.9, 31.33], [0.1, 8.31, 31.03], [-4.46, 10.69, 29.83], [-2.88, 9.55, 28.39], [-3.44, 7.54, 27.14]], "largest_force_eV_per_A": 0.042}, "notes_on_the_results": {"warnings": ["InS's bare levels, and so the dipole, are those of its partly filled plane, and may be far from a real surface's. So may the line-up, where the crystals hardly bond.", "The joined cell has rearranged, moving an atom of S in InS by 2.1 Å, and another search could end elsewhere."]}, "run_times": ["structure search with the learned potential PET-MAD and D3 (212 atoms): 722 s on 16 vCPUs (AMD EPYC).", "r²SCAN+rVV10 potentials and edges of a bulk crystal in our DFT code, 2 runs (8 to 11 atoms): 6 to 10 s each on 16 vCPUs (AMD EPYC, Intel Xeon).", "HSE06 band edges of a bulk crystal in our DFT code, 2 runs (8 to 11 atoms): 8 s each on 16 vCPUs (AMD EPYC).", "r²SCAN+rVV10 relaxation of a slab in our DFT code, 3 runs (80 to 212 atoms): 77 to 1,351 s each on 16 vCPUs (Intel Xeon).", "r²SCAN+rVV10 single point of a slab in our DFT code, 3 runs (80 to 212 atoms): 79 to 357 s each on 16 vCPUs (Intel Xeon)."]}